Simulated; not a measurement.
{"material": "F-43m GaN(110) on P31c Si₃N₄(10-10)", "family": "junctions of semiconductors and insulators", "design": {"substrate": "Si3N4 P31c", "film": "GaN F-43m", "fit": 1}, "method": "One abrupt interface between two stoichiometric slabs in vacuum, at 0 K, with the film strained to the substrate. Indices are on the axes of each space group's standard setting. Each crystal was relaxed beforehand in r²SCAN+rVV10 in VASP. The learned potential PET-MAD ranked its faces and endings, and with D3 chose the arrangement, and but for magnetic metals and some other magnets set the film's thinning and inner displacements and each slab's far face, which DFT holds as they are. r²SCAN+rVV10 in our DFT code (PAW, 480 eV, dipole correction) relaxed up to 6 Å on each side of the interface, and the same atoms of each slab alone, for up to three pairs of endings. The values are those of the pair with the highest work of separation less the cost of its two cuts, which is the potential's less what the bare slabs gain in DFT. Band edges are those of the unstrained bulk crystals in HSE06, plus any spin–orbit shift from r²SCAN in VASP, lined up by the atoms' potentials in each slab's middle, and followed to the interface along any field there.", "check_against_measurements": {"summary": "The valence offsets were compared with published measurements on 103 pairs, whatever face was measured, and the conduction offsets on 40, many of them derived from measured gaps. They were 0.91 and 0.93 eV off (root mean square). Half of the valence offsets were within 0.38 eV, but 19 missed by over 1 eV, and the worst by 3.9 eV. Sorted afterwards, those with a face that is said to be made neutral by a partly filled plane, or with a warning of a field, did no better than predicting no change, and those with a gap of over 6 eV were about 1.2 eV off. The work and the dipole are unchecked. About a fifth of the library was added after this comparison: most of its magnets, ordered alloys and semimetals, every crystal of over 24 atoms, and those with Pr, Nd or a noble gas.", "properties": {"valence offset": {"bar": "missed, with a mean error in a change of 0.92 eV, against a bar of 0.35 and 1.76 for predicting no change", "least_change_taken_as_resolved": "0.95 eV"}, "conduction offset": {"bar": "missed, with a mean error in a change of 0.70 eV, against a bar of 0.35 and 1.42 for predicting no change", "least_change_taken_as_resolved": "0.95 eV"}}}, "known_limit": "Our DFT code often warns that a k-mesh, which is shifted off Γ, lacks the crystal's symmetry. For 107 bulk crystals with that warning, the HSE06 gaps were within 0.1 eV of VASP's. Its effect on the slabs is untested.", "warnings": ["Only those faces of Si₃N₄ that have small cells were tried, so it may have one of lower energy.", "Nothing tests how far the two crystals would react in time, or whether this interface could be grown. Other faces, endings or oxygen contents can give very different values."], "caution": "Some of these results are doubtful; see the notes after them.", "substrate": {"formula": "Si3N4", "space_group": "P31c", "lattice_lengths_A": [7.744, 7.744, 5.614], "face": "(10-10)", "cells_in_the_ending": 1, "outer_planes_before_relaxing": "Si, SiN at 0.7 Å, N₄ at 1.2 Å, Si at 1.7 Å (the cut goes through a plane of Si₂, and leaves it partly filled, with Si)", "on_the_relaxed_bare_face": "each element's outermost atom lies at a depth of 0.0 Å for Si and 0.1 Å for N", "hse06_gap_eV": 6.14, "r2scan_rvv10_gap_without_spin_orbit_coupling_eV": 5.31, "spin_orbit_coupling_included": false, "bare_ionisation_energy_eV": 6.66, "bare_electron_affinity_eV": 0.52}, "film": {"formula": "GaN", "space_group": "F-43m", "lattice_lengths_A": [4.497, 4.497, 4.497], "face": "(110)", "cells_in_the_ending": 1, "outer_planes_before_relaxing": "GaN, GaN at 1.6 Å", "on_the_relaxed_bare_face": "each element's outermost atom lies at a depth of 0.0 Å for N and 0.2 Å for Ga", "note": "The lattice lengths are the unstrained crystal's, and the bare levels the strained film's.", "hse06_gap_eV": 3.0, "r2scan_rvv10_gap_without_spin_orbit_coupling_eV": 2.14, "spin_orbit_coupling_included": true, "bare_ionisation_energy_eV": 6.68, "bare_electron_affinity_eV": 3.67}, "fit": "3 cells of GaN(110) on 1 of Si₃N₄(10-10), with [1-1-2] along [0001], in 43.5 Å² and 156 atoms; the film is strained by +1.9% and −0.6% in the plane and −0.3% along its normal", "values": {"valence_offset_eV": 0.43, "conduction_offset_eV": -2.71, "work_of_separation_J_per_m2": 2.77, "shortest_distance_across_A": 1.71, "interface_dipole_eV": 0.44, "alignment": "straddling (type I), with the lower conduction edge in GaN and the higher valence edge in GaN"}, "standard_errors": {"work_of_separation_J_per_m2": 0.07, "valence_offset_eV": 0.64, "conduction_offset_eV": 0.64, "interface_dipole_eV": 1.53, "shortest_distance_across_A": 0.04}, "definitions": {"valence_offset_eV": "The film's valence edge less the substrate's.", "conduction_offset_eV": "The film's conduction edge less the substrate's.", "work_of_separation_J_per_m2": "The energy to part the interface into two relaxed slabs, with the film still strained.", "shortest_distance_across_A": "The shortest distance between an atom of the substrate and one of the film.", "interface_dipole_eV": "How far joining raises the film's levels against the substrate's, from where a common vacuum level puts them.", "standard_errors": "Rough allowances for tied endings, a field in a slab, charge in r²SCAN's bands or a semimetal's gap on the k-mesh. They aren't statistical, and leave out the method's own error."}, "search": ["the learned potential PET-MAD, with D3's dispersion, relaxed 64 placings of 2 pairs of endings, and has a work of separation of 2.80 J/m² for this one", "Si₃N₄ ends, before relaxing and in one cell of its face, in Si, SiN at 0.7 Å, N₄ at 1.2 Å, Si at 1.7 Å (the cut goes through a plane of Si₂, and leaves it partly filled, with Si)", "GaN ends, before relaxing and in one cell of its face, in GaN, GaN at 1.6 Å"], "other_endings": ["in the same DFT with Si₃N₄ ending in N₂, Si₂N at 0.5 Å, Si at 1.1 Å, Si at 1.7 Å (the cut goes through a plane of N₄, and leaves it partly filled, with N₂), which ranks 0.08 J/m² behind: valence offset −0.86 eV, conduction offset −4.00 eV, dipole −2.62 eV and work of separation 2.91 J/m², with a bare ionisation energy of 8.44 eV for Si₃N₄ and N–Si nearest across (its joined cell's furthest atom, of N, moved 0.67 Å; less sure, for a rearranged bare slab)", "another pair of endings ties with the first, in this ranking or in the potential's alone, so its values could have come first"], "bonding": "shortest distance across 1.71 Å (N–Si, the film's atom first); contacts within 1.17 times their covalent radii and 0.7 Å of both atoms' shortest: N–Si 4.6 per nm² at 1.71–1.74 Å, Ga–N 6.9 per nm² at 1.87–2.24 Å", "structure": {"cell_A": [[5.614, 0.0, 0.0], [0.0, 7.744, 0.0], [0.0, 0.0, 51.84]], "symbols": "Si Si N N N N N Si Si Si Si N N N N N N Si Si Si Si N N N N N Si Si Si Si N N N N N Si Si Si Si N N N N N N Si Si Si Si N N N N N Si Si Si Si N N N N N Si Si Si Si N N N N N N Si Si Si Si N N N N N Si Si Ga N Ga N Ga N Ga N Ga N Ga N Ga N Ga N Ga N Ga N Ga N Ga N Ga N Ga N Ga N Ga N Ga N Ga N Ga N Ga N Ga N Ga N Ga N Ga N Ga N Ga N Ga N Ga N Ga N Ga N Ga N Ga N Ga N Ga N Ga N Ga N", "substrate_atoms": 84, "positions_from_the_learned_potential_A": [[5.57, 0.75, 6.82], [2.64, 2.34, 7.44], [1.6, 1.05, 6.96], [4.28, 1.63, 7.29], [2.19, 3.83, 7.1], [0.08, 6.88, 7.31], [2.95, 6.31, 7.67], [1.68, 7.31, 7.92], [4.45, 6.42, 8.43], [4.41, 1.58, 9.11], [2.66, 4.72, 8.41], [4.35, 4.86, 9.11], [2.89, 2.3, 9.26], [1.59, 7.73, 9.59], [4.46, 7.7, 9.61], [0.17, 2.43, 9.6], [1.47, 4.97, 9.73], [5.58, 4.11, 10.04], [1.6, 1.61, 10.12], [1.62, 6.41, 10.68], [4.44, 7.4, 11.28], [0.22, 6.51, 11.7], [3.02, 6.5, 11.67], [5.3, 3.87, 11.77], [1.53, 1.69, 11.84], [4.34, 1.16, 12.15], [5.61, 2.3, 12.42], [5.61, 5.22, 12.8], [2.81, 1.35, 12.97], [2.81, 6.17, 13.35], [1.53, 5.03, 13.62], [4.34, 5.56, 13.93], [2.49, 7.74, 14.0], [0.22, 2.66, 14.11], [3.02, 2.63, 14.13], [1.64, 3.56, 14.54], [4.45, 2.56, 15.12], [4.45, 5.5, 15.66], [2.81, 0.22, 15.69], [4.34, 1.03, 15.93], [3.02, 6.32, 16.22], [1.64, 3.87, 16.24], [4.45, 3.87, 16.24], [0.22, 6.32, 16.26], [1.53, 1.03, 16.55], [5.61, 0.22, 16.79], [1.64, 5.5, 16.82], [1.64, 2.56, 17.36], [4.45, 3.56, 17.94], [0.22, 2.63, 18.35], [3.02, 2.66, 18.37], [5.3, 0.0, 18.48], [1.53, 5.56, 18.55], [4.34, 5.03, 18.86], [5.61, 6.17, 19.13], [5.61, 1.35, 19.51], [2.81, 5.22, 19.68], [2.81, 2.3, 20.06], [1.53, 1.16, 20.33], [4.33, 1.68, 20.62], [2.49, 3.88, 20.72], [0.23, 6.52, 20.81], [3.04, 6.5, 20.83], [1.65, 7.42, 21.23], [4.46, 6.44, 21.83], [4.46, 1.64, 22.34], [2.82, 4.1, 22.41], [4.34, 4.93, 22.67], [3.04, 2.45, 22.93], [1.63, 7.73, 22.91], [4.49, 0.03, 22.95], [0.24, 2.49, 22.88], [1.57, 4.88, 23.32], [0.01, 4.1, 23.52], [1.62, 1.62, 23.44], [1.63, 6.44, 24.1], [4.53, 7.4, 24.64], [0.23, 6.45, 25.06], [2.94, 6.91, 25.12], [5.17, 3.73, 25.13], [1.51, 1.63, 25.19], [4.44, 1.02, 25.82], [0.06, 2.32, 25.91], [2.66, 0.65, 25.97], [5.1, 2.48, 44.79], [3.44, 3.25, 45.02], [2.47, 2.6, 43.48], [0.63, 3.25, 43.44], [5.28, 2.6, 41.83], [5.29, 0.65, 41.86], [2.48, 2.61, 40.28], [0.62, 3.24, 40.28], [5.29, 2.61, 38.69], [5.3, 0.66, 38.69], [0.61, 5.19, 37.11], [0.62, 3.24, 37.11], [5.29, 2.61, 35.52], [3.43, 3.24, 35.52], [2.48, 2.61, 33.94], [0.62, 3.24, 33.94], [5.29, 2.61, 32.35], [5.3, 0.67, 32.36], [2.45, 2.59, 30.85], [0.6, 3.24, 30.74], [5.23, 2.6, 29.19], [5.32, 0.67, 29.24], [2.22, 2.59, 27.99], [0.48, 2.96, 27.48], [3.23, 5.07, 44.79], [1.57, 5.83, 45.02], [0.59, 5.18, 43.48], [4.37, 5.83, 43.44], [3.41, 5.18, 41.83], [3.42, 3.24, 41.86], [0.61, 5.19, 40.28], [4.36, 5.82, 40.28], [3.42, 5.19, 38.69], [3.43, 3.24, 38.69], [4.35, 0.02, 37.11], [4.36, 5.82, 37.11], [3.42, 5.19, 35.52], [1.56, 5.82, 35.52], [0.61, 5.19, 33.94], [4.36, 5.82, 33.94], [3.41, 5.2, 32.35], [3.43, 3.25, 32.36], [0.63, 5.2, 30.72], [4.39, 5.81, 30.8], [3.4, 5.23, 29.19], [3.41, 3.27, 29.22], [5.31, 5.1, 26.39], [4.33, 5.86, 27.68], [1.36, 7.65, 44.79], [5.31, 0.67, 45.02], [4.34, 0.02, 43.48], [2.5, 0.67, 43.44], [1.54, 0.02, 41.83], [1.55, 5.82, 41.86], [4.35, 0.02, 40.28], [2.49, 0.66, 40.28], [1.54, 0.02, 38.69], [1.56, 5.82, 38.69], [2.48, 2.61, 37.11], [2.49, 0.66, 37.11], [1.54, 0.02, 35.52], [5.3, 0.66, 35.52], [4.35, 0.02, 33.94], [2.49, 0.66, 33.94], [1.54, 0.0, 32.36], [1.55, 5.81, 32.37], [4.34, 7.74, 30.82], [2.49, 0.67, 30.77], [1.52, 7.64, 29.21], [1.62, 5.8, 29.23], [4.39, 7.68, 27.79], [2.53, 0.71, 27.68]], "relaxed_positions_A": [[5.57, 0.75, 6.82], [2.64, 2.34, 7.44], [1.6, 1.05, 6.96], [4.28, 1.63, 7.29], [2.19, 3.83, 7.1], [0.08, 6.88, 7.31], [2.95, 6.31, 7.67], [1.68, 7.31, 7.92], [4.45, 6.42, 8.43], [4.41, 1.58, 9.11], [2.66, 4.72, 8.41], [4.35, 4.86, 9.11], [2.89, 2.3, 9.26], [1.59, 7.73, 9.59], [4.46, 7.7, 9.61], [0.17, 2.43, 9.6], [1.47, 4.97, 9.73], [5.58, 4.11, 10.04], [1.6, 1.61, 10.12], [1.62, 6.41, 10.68], [4.44, 7.4, 11.28], [0.22, 6.51, 11.7], [3.02, 6.5, 11.67], [5.3, 3.87, 11.77], [1.53, 1.69, 11.84], [4.34, 1.16, 12.15], [5.61, 2.3, 12.42], [5.61, 5.22, 12.8], [2.81, 1.35, 12.97], [2.81, 6.17, 13.35], [1.53, 5.03, 13.62], [4.34, 5.56, 13.93], [2.49, 7.74, 14.0], [0.22, 2.66, 14.11], [3.02, 2.63, 14.13], [1.64, 3.56, 14.54], [4.45, 2.56, 15.12], [4.45, 5.5, 15.66], [2.81, 0.22, 15.69], [4.34, 1.03, 15.93], [3.02, 6.32, 16.22], [1.64, 3.87, 16.24], [4.45, 3.87, 16.24], [0.22, 6.32, 16.26], [1.53, 1.03, 16.55], [5.61, 0.22, 16.79], [1.64, 5.5, 16.82], [1.64, 2.56, 17.36], [4.45, 3.56, 17.94], [0.22, 2.63, 18.35], [3.02, 2.66, 18.37], [5.3, 0.0, 18.48], [1.53, 5.56, 18.55], [4.34, 5.03, 18.86], [5.61, 6.17, 19.13], [5.61, 1.35, 19.51], [2.81, 5.22, 19.68], [2.81, 2.3, 20.06], [1.53, 1.16, 20.33], [4.33, 1.68, 20.63], [2.5, 3.88, 20.73], [0.22, 6.52, 20.81], [3.04, 6.5, 20.83], [1.64, 7.42, 21.23], [4.46, 6.44, 21.83], [4.46, 1.64, 22.35], [2.82, 4.1, 22.42], [4.34, 4.93, 22.68], [3.04, 2.45, 22.93], [1.63, 7.73, 22.92], [4.49, 0.03, 22.95], [0.24, 2.49, 22.89], [1.57, 4.89, 23.33], [0.0, 4.1, 23.53], [1.62, 1.62, 23.45], [1.63, 6.44, 24.11], [4.54, 7.4, 24.65], [0.23, 6.45, 25.08], [2.94, 6.91, 25.13], [5.18, 3.74, 25.14], [1.51, 1.63, 25.2], [4.45, 1.02, 25.84], [0.07, 2.32, 25.93], [2.66, 0.65, 25.99], [5.1, 2.48, 44.81], [3.44, 3.25, 45.04], [2.46, 2.6, 43.5], [0.62, 3.25, 43.46], [5.28, 2.6, 41.85], [5.29, 0.65, 41.88], [2.48, 2.61, 40.29], [0.62, 3.24, 40.29], [5.28, 2.61, 38.71], [5.3, 0.66, 38.71], [0.61, 5.19, 37.12], [0.62, 3.24, 37.12], [5.28, 2.61, 35.54], [3.42, 3.24, 35.54], [2.48, 2.61, 33.95], [0.62, 3.24, 33.95], [5.28, 2.61, 32.37], [5.3, 0.67, 32.38], [2.45, 2.6, 30.86], [0.6, 3.24, 30.76], [5.23, 2.61, 29.21], [5.32, 0.68, 29.26], [2.23, 2.6, 27.99], [0.48, 2.97, 27.5], [3.23, 5.06, 44.81], [1.57, 5.83, 45.04], [0.59, 5.18, 43.5], [4.37, 5.83, 43.46], [3.4, 5.18, 41.85], [3.42, 3.24, 41.88], [0.61, 5.19, 40.29], [4.36, 5.82, 40.29], [3.41, 5.19, 38.71], [3.42, 3.24, 38.71], [4.35, 0.02, 37.12], [4.36, 5.82, 37.12], [3.41, 5.19, 35.54], [1.55, 5.82, 35.54], [0.61, 5.19, 33.95], [4.36, 5.82, 33.95], [3.41, 5.2, 32.37], [3.43, 3.25, 32.38], [0.63, 5.21, 30.73], [4.38, 5.81, 30.81], [3.4, 5.23, 29.2], [3.4, 3.27, 29.23], [5.31, 5.1, 26.41], [4.32, 5.86, 27.69], [1.35, 7.65, 44.81], [5.31, 0.67, 45.04], [4.33, 0.02, 43.5], [2.5, 0.66, 43.46], [1.53, 0.02, 41.85], [1.55, 5.82, 41.88], [4.35, 0.02, 40.29], [2.49, 0.66, 40.29], [1.54, 0.02, 38.71], [1.55, 5.82, 38.71], [2.48, 2.61, 37.12], [2.49, 0.66, 37.12], [1.54, 0.02, 35.54], [5.3, 0.66, 35.54], [4.35, 0.02, 33.95], [2.49, 0.66, 33.95], [1.54, 0.0, 32.38], [1.55, 5.81, 32.38], [4.34, 7.74, 30.84], [2.49, 0.67, 30.79], [1.52, 7.65, 29.24], [1.6, 5.8, 29.24], [4.4, 7.69, 27.81], [2.53, 0.71, 27.69]], "largest_force_eV_per_A": 0.03}, "notes_on_the_results": {"warnings": ["Alone, the slab of Si₃N₄ has states deep in its gap, as a face that isn't fully reconstructed does. Its bare levels, the dipole and the work may therefore be far from a real surface's, and so may the line-up where the crystals hardly bond.", "The joined cell has rearranged, moving an atom of Ga in GaN by 1.5 Å, and another search could end elsewhere."]}, "run_times": ["structure search with the learned potential PET-MAD and D3 (156 atoms): 829 s on 16 vCPUs (AMD EPYC).", "r²SCAN+rVV10 potentials and edges of a bulk crystal in our DFT code, 2 runs (2 to 28 atoms): 6 to 8 s each on 16 vCPUs (AMD EPYC).", "HSE06 band edges of a bulk crystal in our DFT code, 2 runs (2 to 28 atoms): 4 to 12 s each on 16 vCPUs (AMD EPYC).", "r²SCAN+rVV10 relaxation of a slab in our DFT code, 5 runs (72 to 156 atoms): 60 to 484 s each on 16 vCPUs (Intel Xeon).", "r²SCAN+rVV10 single point of a slab in our DFT code, 5 runs (72 to 156 atoms): 35 to 318 s each on 16 vCPUs (Intel Xeon)."]}